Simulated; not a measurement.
{"material": "F-43m SiGe(110) on Pmc2₁ ScAlN₂(110) [wurtzite (10-10)]", "family": "junctions of semiconductors and insulators", "design": {"substrate": "ScAlN2", "film": "SiGe", "fit": 1}, "method": "One abrupt interface between two stoichiometric slabs in vacuum, at 0 K, with the film strained to the substrate. Indices are on the axes of each space group's standard setting. Each crystal was relaxed beforehand in r²SCAN+rVV10 in VASP. The learned potential PET-MAD ranked its faces and endings, and with D3 chose the arrangement, and but for magnetic metals and some other magnets set the film's thinning and inner displacements and each slab's far face, which DFT holds as they are. r²SCAN+rVV10 in our DFT code (PAW, 480 eV, dipole correction) relaxed up to 6 Å on each side of the interface, and the same atoms of each slab alone, for up to three pairs of endings. The values are those of the pair with the highest work of separation less the cost of its two cuts, which is the potential's less what the bare slabs gain in DFT. Band edges are those of the unstrained bulk crystals in HSE06, plus any spin–orbit shift from r²SCAN in VASP, lined up by the atoms' potentials in each slab's middle, and followed to the interface along any field there.", "check_against_measurements": {"summary": "The valence offsets were compared with published measurements on 103 pairs, whatever face was measured, and the conduction offsets on 40, many of them derived from measured gaps. They were 0.91 and 0.93 eV off (root mean square). Half of the valence offsets were within 0.38 eV, but 19 missed by over 1 eV, and the worst by 3.9 eV. Sorted afterwards, those with a face that is said to be made neutral by a partly filled plane, or with a warning of a field, did no better than predicting no change, and those with a gap of over 6 eV were about 1.2 eV off. The work and the dipole are unchecked. About a fifth of the library was added after this comparison: most of its magnets, ordered alloys and semimetals, every crystal of over 24 atoms, and those with Pr, Nd or a noble gas.", "properties": {"valence offset": {"bar": "missed, with a mean error in a change of 0.92 eV, against a bar of 0.35 and 1.76 for predicting no change", "least_change_taken_as_resolved": "0.95 eV"}, "conduction offset": {"bar": "missed, with a mean error in a change of 0.70 eV, against a bar of 0.35 and 1.42 for predicting no change", "least_change_taken_as_resolved": "0.95 eV"}}}, "known_limit": "Our DFT code often warns that a k-mesh, which is shifted off Γ, lacks the crystal's symmetry. For 107 bulk crystals with that warning, the HSE06 gaps were within 0.1 eV of VASP's. Its effect on the slabs is untested.", "warnings": ["ScAlN₂ is a small ordered cell, which stands for a crystal whose mixed atoms are usually disordered. Its gap and band edges may differ from a random one's by a few tenths of an eV.", "Nothing tests how far the two crystals would react in time, or whether this interface could be grown. Other faces, endings or oxygen contents can give very different values."], "caution": "Some of these results are doubtful; see the notes after them.", "substrate": {"formula": "ScAlN2", "space_group": "Pmc2_1", "lattice_lengths_A": [3.322, 5.916, 4.934], "face": "(110)", "cells_in_the_ending": 1, "outer_planes_before_relaxing": "ScAlN₂, ScAlN₂ at 1.0 Å, ScAlN₂ at 3.0 Å", "on_the_relaxed_bare_face": "each element's outermost atom lies at a depth of 0.0 Å for Sc, 0.1 Å for N and 0.5 Å for Al", "hse06_gap_eV": 4.21, "r2scan_rvv10_gap_without_spin_orbit_coupling_eV": 3.37, "spin_orbit_coupling_included": false, "bare_ionisation_energy_eV": 5.17, "bare_electron_affinity_eV": 0.96}, "film": {"formula": "SiGe", "space_group": "F-43m", "lattice_lengths_A": [5.53, 5.53, 5.53], "face": "(110)", "cells_in_the_ending": 1, "outer_planes_before_relaxing": "SiGe, SiGe at 2.0 Å", "on_the_relaxed_bare_face": "each element's outermost atom lies at a depth of 0.0 Å for Ge and 0.7 Å for Si", "note": "The lattice lengths are the unstrained crystal's, and the bare levels the strained film's.", "hse06_gap_eV": 1.01, "r2scan_rvv10_gap_without_spin_orbit_coupling_eV": 0.72, "spin_orbit_coupling_included": true, "bare_ionisation_energy_eV": 5.15, "bare_electron_affinity_eV": 4.14}, "fit": "3 cells of SiGe(110) on 2 of ScAlN₂(110), with [1-1-2] along [1-10], in 66.9 Å² and 190 atoms; the film is strained by +3.0% and +0.2% in the plane and −0.6% along its normal", "values": {"valence_offset_eV": 2.21, "conduction_offset_eV": -0.99, "work_of_separation_J_per_m2": 1.77, "shortest_distance_across_A": 1.77, "interface_dipole_eV": 2.19, "alignment": "straddling (type I), with the lower conduction edge in SiGe and the higher valence edge in SiGe"}, "standard_errors": {}, "definitions": {"valence_offset_eV": "The film's valence edge less the substrate's.", "conduction_offset_eV": "The film's conduction edge less the substrate's.", "work_of_separation_J_per_m2": "The energy to part the interface into two relaxed slabs, with the film still strained.", "shortest_distance_across_A": "The shortest distance between an atom of the substrate and one of the film.", "interface_dipole_eV": "How far joining raises the film's levels against the substrate's, from where a common vacuum level puts them."}, "search": ["the learned potential PET-MAD, with D3's dispersion, relaxed 32 placings, and has a work of separation of 1.85 J/m² for this one", "ScAlN₂ ends, before relaxing and in one cell of its face, in ScAlN₂, ScAlN₂ at 1.0 Å, ScAlN₂ at 3.0 Å", "SiGe ends, before relaxing and in one cell of its face, in SiGe, SiGe at 2.0 Å", "ScAlN₂'s indices are on its ordered cell's axes, and its (110) is the (10-10) face of its parent wurtzite", "the far face of SiGe, away from the interface, is capped with hydrogen, which the count of atoms includes"], "other_endings": [], "bonding": "shortest distance across 1.77 Å (Si–N, the film's atom first); contacts within 1.17 times their covalent radii and 0.7 Å of both atoms' shortest: Si–N 3.0 per nm² at 1.77–1.79 Å, Ge–N 1.5 per nm² at 2.02 Å, Ge–Sc 4.5 per nm² at 2.52–3.22 Å, Si–Al 1.5 per nm² at 2.69 Å, Si–Sc 1.5 per nm² at 2.98 Å", "structure": {"cell_A": [[0.0, 6.784, 0.0], [-9.868, 0.0, 0.0], [0.0, 0.0, 57.6]], "symbols": "N Sc Al N N Al Sc N N Sc Al N N Al Sc N N Sc Al N N Al Sc N N Sc Al N N Al Sc N N Sc Al N N Al Sc N N Sc Al N N Al Sc N N Sc Al N N Al Sc N N Sc Al N N Al Sc N N Sc Al N N Al Sc N N Sc Al N N Al Sc N N Sc Al N N Al Sc N N Sc Al N N Al Sc N N Sc Al N N Al Sc N N Sc Al N N Al Sc N Ge Si Ge Si Ge Si Ge Si Ge Si Ge Si Ge Si Ge Si Ge Si Ge Si Ge Si Ge Si H H Ge Si Ge Si Ge Si Ge Si Ge Si Ge Si Ge Si Ge Si Ge Si Ge Si Ge Si Ge Si H H Ge Si Ge Si Ge Si Ge Si Ge Si Ge Si Ge Si Ge Si Ge Si Ge Si Ge Si Ge Si H H", "substrate_atoms": 112, "positions_from_the_learned_potential_A": [[-0.44, 4.73, 7.45], [-2.42, 4.68, 7.3], [-2.27, 1.22, 7.78], [-0.53, 1.12, 7.41], [-3.0, 6.41, 8.23], [-4.9, 6.36, 8.26], [-0.01, 2.88, 8.29], [-2.77, 2.9, 8.39], [-0.33, 6.38, 10.22], [-2.48, 6.29, 10.26], [-2.37, 2.87, 10.31], [-0.5, 2.75, 10.31], [-2.96, 1.3, 11.12], [-4.86, 1.21, 11.19], [-0.01, 4.52, 11.23], [-2.78, 4.48, 11.27], [-0.31, 1.23, 13.09], [-2.47, 1.18, 13.12], [-2.38, 4.5, 13.16], [-0.5, 4.39, 13.22], [-2.96, 2.95, 14.03], [-4.84, 2.85, 14.09], [-0.0, 6.16, 14.13], [-2.77, 6.12, 14.15], [-0.31, 2.85, 15.99], [-2.47, 2.81, 16.01], [-2.38, 6.12, 16.06], [-0.5, 6.02, 16.11], [-2.96, 4.58, 16.92], [-4.84, 4.47, 16.98], [-0.0, 1.0, 17.03], [-2.77, 0.96, 17.05], [-0.31, 4.48, 18.88], [-2.47, 4.44, 18.91], [-2.38, 0.96, 18.95], [-0.5, 0.86, 19.01], [-2.96, 6.2, 19.82], [-4.84, 6.1, 19.88], [-0.0, 2.63, 19.92], [-2.77, 2.59, 19.95], [-0.31, 6.14, 21.78], [-2.48, 6.07, 21.79], [-2.39, 2.6, 21.84], [-0.52, 2.53, 21.92], [-2.93, 1.04, 22.75], [-4.82, 0.95, 22.71], [-9.86, 4.32, 22.77], [-2.84, 4.21, 22.85], [-0.37, 1.01, 24.66], [-2.54, 0.9, 24.76], [-2.44, 4.3, 24.7], [-0.57, 4.34, 24.76], [-2.91, 2.74, 25.78], [-4.81, 2.51, 25.68], [-9.58, 6.06, 25.68], [-2.92, 5.84, 25.77], [-5.37, 4.73, 7.45], [-7.35, 4.68, 7.3], [-7.2, 1.22, 7.78], [-5.46, 1.12, 7.41], [-7.93, 6.41, 8.23], [-9.83, 6.36, 8.26], [-4.94, 2.88, 8.29], [-7.7, 2.9, 8.39], [-5.26, 6.38, 10.22], [-7.41, 6.29, 10.26], [-7.3, 2.87, 10.31], [-5.43, 2.75, 10.31], [-7.9, 1.3, 11.12], [-9.79, 1.21, 11.19], [-4.94, 4.52, 11.23], [-7.71, 4.48, 11.27], [-5.24, 1.23, 13.09], [-7.4, 1.18, 13.12], [-7.31, 4.5, 13.16], [-5.43, 4.39, 13.22], [-7.9, 2.95, 14.03], [-9.78, 2.85, 14.09], [-4.94, 6.16, 14.13], [-7.71, 6.12, 14.15], [-5.24, 2.85, 15.99], [-7.4, 2.81, 16.01], [-7.31, 6.12, 16.06], [-5.43, 6.02, 16.11], [-7.9, 4.58, 16.92], [-9.78, 4.47, 16.98], [-4.94, 1.0, 17.03], [-7.71, 0.96, 17.05], [-5.24, 4.48, 18.88], [-7.4, 4.44, 18.91], [-7.31, 0.96, 18.95], [-5.43, 0.86, 19.01], [-7.9, 6.2, 19.82], [-9.78, 6.1, 19.88], [-4.94, 2.63, 19.92], [-7.71, 2.59, 19.95], [-5.25, 6.1, 21.79], [-7.41, 6.11, 21.84], [-7.32, 2.59, 21.8], [-5.43, 2.49, 21.89], [-7.92, 1.11, 22.75], [-9.79, 0.98, 22.74], [-4.97, 4.24, 22.8], [-7.71, 4.18, 22.79], [-5.16, 1.01, 24.58], [-7.35, 1.16, 24.73], [-7.34, 4.27, 24.67], [-5.48, 4.04, 24.83], [-8.15, 3.0, 25.84], [-0.11, 2.7, 25.41], [-5.22, 5.95, 25.61], [-7.6, 6.0, 25.19], [-1.76, 6.53, 49.03], [-9.22, 6.49, 49.04], [-1.78, 3.12, 47.14], [-2.63, 5.37, 47.14], [-1.78, 6.51, 45.2], [-2.63, 1.98, 45.2], [-1.78, 3.12, 43.25], [-2.63, 5.37, 43.25], [-1.78, 6.51, 41.31], [-2.63, 1.98, 41.31], [-5.07, 5.38, 39.37], [-2.63, 5.37, 39.37], [-1.78, 6.51, 37.43], [-2.63, 1.98, 37.43], [-1.78, 3.12, 35.48], [-2.63, 5.37, 35.48], [-1.78, 6.51, 33.54], [-2.63, 1.98, 33.54], [-1.78, 3.12, 31.54], [-2.59, 5.42, 31.5], [-1.78, 6.52, 29.46], [-2.61, 2.01, 29.53], [-1.9, 3.14, 27.46], [-2.82, 5.4, 27.48], [-2.23, 5.8, 50.3], [-8.75, 0.41, 50.27], [-8.34, 4.26, 49.03], [-5.93, 4.23, 49.04], [-8.36, 0.86, 47.14], [-9.21, 3.11, 47.14], [-8.36, 4.25, 45.2], [-9.21, 6.5, 45.2], [-8.36, 0.86, 43.25], [-9.2, 3.11, 43.25], [-8.36, 4.25, 41.31], [-9.2, 6.5, 41.31], [-1.78, 3.12, 39.37], [-9.2, 3.11, 39.37], [-8.36, 4.25, 37.43], [-9.2, 6.5, 37.43], [-8.36, 0.86, 35.48], [-9.2, 3.11, 35.48], [-8.36, 4.25, 33.54], [-9.2, 6.5, 33.54], [-8.35, 0.84, 31.63], [-9.21, 3.09, 31.55], [-8.35, 4.24, 29.6], [-9.22, 6.48, 29.73], [-8.27, 0.61, 27.8], [-8.65, 2.88, 27.54], [-8.81, 3.54, 50.3], [-5.46, 4.93, 50.27], [-5.05, 2.0, 49.03], [-2.64, 1.96, 49.04], [-5.07, 5.38, 47.14], [-5.92, 0.84, 47.14], [-5.07, 1.98, 45.2], [-5.92, 4.24, 45.2], [-5.07, 5.38, 43.25], [-5.91, 0.85, 43.25], [-5.07, 1.99, 41.31], [-5.91, 4.24, 41.31], [-8.36, 0.86, 39.37], [-5.91, 0.85, 39.37], [-5.07, 1.99, 37.43], [-5.91, 4.24, 37.43], [-5.07, 5.38, 35.48], [-5.91, 0.85, 35.48], [-5.07, 1.99, 33.54], [-5.91, 4.24, 33.54], [-5.02, 5.42, 31.7], [-5.9, 0.86, 31.62], [-5.04, 2.05, 29.74], [-5.95, 4.27, 29.86], [-5.12, 5.47, 28.11], [-5.85, 1.05, 27.77], [-5.52, 1.28, 50.3], [-2.17, 2.67, 50.27]], "relaxed_positions_A": [[-0.44, 4.73, 7.45], [-2.42, 4.68, 7.3], [-2.27, 1.22, 7.78], [-0.53, 1.12, 7.41], [-3.0, 6.41, 8.23], [-4.9, 6.36, 8.26], [-0.01, 2.88, 8.29], [-2.77, 2.9, 8.39], [-0.33, 6.38, 10.22], [-2.48, 6.29, 10.26], [-2.37, 2.87, 10.31], [-0.5, 2.75, 10.31], [-2.96, 1.3, 11.12], [-4.86, 1.21, 11.19], [-0.01, 4.52, 11.23], [-2.78, 4.48, 11.27], [-0.31, 1.23, 13.09], [-2.47, 1.18, 13.12], [-2.38, 4.5, 13.16], [-0.5, 4.39, 13.22], [-2.96, 2.95, 14.03], [-4.84, 2.85, 14.09], [-0.0, 6.16, 14.13], [-2.77, 6.12, 14.15], [-0.31, 2.85, 15.99], [-2.47, 2.81, 16.01], [-2.38, 6.12, 16.06], [-0.5, 6.02, 16.11], [-2.96, 4.58, 16.92], [-4.84, 4.47, 16.98], [-0.0, 1.0, 17.03], [-2.77, 0.96, 17.05], [-0.31, 4.48, 18.88], [-2.47, 4.44, 18.91], [-2.38, 0.96, 18.95], [-0.5, 0.86, 19.01], [-2.96, 6.2, 19.82], [-4.84, 6.1, 19.88], [-0.0, 2.63, 19.92], [-2.77, 2.59, 19.95], [-0.31, 6.13, 21.78], [-2.48, 6.06, 21.81], [-2.39, 2.59, 21.85], [-0.51, 2.53, 21.91], [-2.93, 1.03, 22.74], [-4.81, 0.94, 22.72], [-9.87, 4.3, 22.78], [-2.84, 4.21, 22.85], [-0.38, 0.99, 24.66], [-2.57, 0.88, 24.78], [-2.44, 4.28, 24.72], [-0.58, 4.31, 24.75], [-2.91, 2.72, 25.78], [-4.82, 2.48, 25.71], [-9.56, 6.03, 25.68], [-2.92, 5.82, 25.76], [-5.37, 4.73, 7.45], [-7.35, 4.68, 7.3], [-7.2, 1.22, 7.78], [-5.46, 1.12, 7.41], [-7.93, 6.41, 8.23], [-9.83, 6.36, 8.26], [-4.94, 2.88, 8.29], [-7.7, 2.9, 8.39], [-5.26, 6.38, 10.22], [-7.41, 6.29, 10.26], [-7.3, 2.87, 10.31], [-5.43, 2.75, 10.31], [-7.9, 1.3, 11.12], [-9.79, 1.21, 11.19], [-4.94, 4.52, 11.23], [-7.71, 4.48, 11.27], [-5.24, 1.23, 13.09], [-7.4, 1.18, 13.12], [-7.31, 4.5, 13.16], [-5.43, 4.39, 13.22], [-7.9, 2.95, 14.03], [-9.78, 2.85, 14.09], [-4.94, 6.16, 14.13], [-7.71, 6.12, 14.15], [-5.24, 2.85, 15.99], [-7.4, 2.81, 16.01], [-7.31, 6.12, 16.06], [-5.43, 6.02, 16.11], [-7.9, 4.58, 16.92], [-9.78, 4.47, 16.98], [-4.94, 1.0, 17.03], [-7.71, 0.96, 17.05], [-5.24, 4.48, 18.88], [-7.4, 4.44, 18.91], [-7.31, 0.96, 18.95], [-5.43, 0.86, 19.01], [-7.9, 6.2, 19.82], [-9.78, 6.1, 19.88], [-4.94, 2.63, 19.92], [-7.71, 2.59, 19.95], [-5.25, 6.09, 21.78], [-7.42, 6.1, 21.87], [-7.31, 2.58, 21.81], [-5.42, 2.48, 21.88], [-7.91, 1.12, 22.76], [-9.79, 0.97, 22.77], [-4.98, 4.22, 22.81], [-7.72, 4.16, 22.77], [-5.15, 0.99, 24.56], [-7.34, 1.15, 24.76], [-7.34, 4.25, 24.65], [-5.48, 3.99, 24.81], [-8.17, 3.03, 25.84], [-0.12, 2.67, 25.43], [-5.22, 5.9, 25.59], [-7.6, 5.99, 25.1], [-1.74, 6.55, 49.03], [-9.2, 6.51, 49.05], [-1.76, 3.14, 47.14], [-2.61, 5.39, 47.14], [-1.76, 6.53, 45.2], [-2.6, 2.0, 45.2], [-1.75, 3.14, 43.26], [-2.6, 5.4, 43.26], [-1.75, 6.53, 41.31], [-2.6, 2.0, 41.31], [-5.04, 5.4, 39.37], [-2.6, 5.4, 39.37], [-1.75, 6.53, 37.43], [-2.6, 2.0, 37.43], [-1.75, 3.14, 35.49], [-2.6, 5.4, 35.49], [-1.75, 6.53, 33.54], [-2.6, 2.0, 33.54], [-1.76, 3.13, 31.54], [-2.57, 5.42, 31.51], [-1.75, 6.53, 29.45], [-2.6, 2.01, 29.55], [-1.91, 3.16, 27.48], [-2.83, 5.41, 27.5], [-2.21, 5.83, 50.31], [-8.73, 0.43, 50.28], [-8.32, 4.29, 49.03], [-5.91, 4.25, 49.05], [-8.33, 0.88, 47.14], [-9.19, 3.13, 47.14], [-8.33, 4.27, 45.2], [-9.18, 6.53, 45.2], [-8.33, 0.88, 43.26], [-9.18, 3.13, 43.26], [-8.33, 4.27, 41.31], [-9.18, 6.53, 41.31], [-1.75, 3.14, 39.37], [-9.18, 3.13, 39.37], [-8.33, 4.27, 37.43], [-9.18, 6.53, 37.43], [-8.33, 0.88, 35.49], [-9.18, 3.13, 35.49], [-8.33, 4.27, 33.54], [-9.18, 6.53, 33.54], [-8.32, 0.86, 31.64], [-9.19, 3.1, 31.56], [-8.33, 4.26, 29.61], [-9.18, 6.51, 29.74], [-8.27, 0.62, 27.79], [-8.62, 2.9, 27.54], [-8.79, 3.56, 50.31], [-5.44, 4.95, 50.28], [-5.03, 2.02, 49.03], [-2.62, 1.99, 49.05], [-5.04, 5.4, 47.14], [-5.9, 0.87, 47.14], [-5.05, 2.01, 45.2], [-5.89, 4.26, 45.2], [-5.04, 5.4, 43.26], [-5.89, 0.87, 43.26], [-5.04, 2.01, 41.31], [-5.89, 4.27, 41.31], [-8.33, 0.88, 39.37], [-5.89, 0.87, 39.37], [-5.04, 2.01, 37.43], [-5.89, 4.27, 37.43], [-5.04, 5.4, 35.49], [-5.89, 0.87, 35.49], [-5.04, 2.01, 33.54], [-5.89, 4.27, 33.54], [-5.01, 5.45, 31.7], [-5.88, 0.88, 31.63], [-5.03, 2.06, 29.73], [-5.92, 4.28, 29.88], [-5.15, 5.45, 28.07], [-5.84, 1.06, 27.76], [-5.5, 1.3, 50.31], [-2.15, 2.69, 50.28]], "largest_force_eV_per_A": 0.055}, "notes_on_the_results": {"warnings": ["Alone, the slab of SiGe has states deep in its gap, as a face that isn't fully reconstructed does. Its bare levels, the dipole and the work may therefore be far from a real surface's, and so may the line-up where the crystals hardly bond."]}, "run_times": ["structure search with the learned potential PET-MAD and D3 (190 atoms): 281 s on 16 vCPUs (Intel Xeon).", "r²SCAN+rVV10 potentials and edges of a bulk crystal in our DFT code, 2 runs (2 to 8 atoms): 3 to 4 s each on 16 vCPUs (AMD EPYC).", "HSE06 band edges of a bulk crystal in our DFT code, 2 runs (2 to 8 atoms): 4 to 5 s each on 16 vCPUs (AMD EPYC).", "r²SCAN+rVV10 relaxation of a slab in our DFT code, 3 runs (78 to 190 atoms): 107 to 1,214 s each on 16 vCPUs (AMD EPYC, Intel Xeon).", "r²SCAN+rVV10 single point of a slab in our DFT code, 3 runs (78 to 190 atoms): 44 to 244 s each on 16 vCPUs (AMD EPYC, Intel Xeon)."]}